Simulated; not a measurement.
{"series": "Adsorption of the compounds MCl5 on Si(111), with one H on each top Si atom", "what_changes": "the central atom M", "about": "These values are gathered from the members' own records, and the series may have further members that aren't given here. A pair of members is compared in the methods that have both. The methods disagree on it if two put it in opposite orders, each by more than any stated margin, and it's otherwise too close to tell if one is within that margin. Signs are counted likewise. A percentage is null where the mean size is within the margin. Agreement between methods doesn't show that they're right.", "quantities": [{"quantity": "adsorption energy, in eV", "methods_and_checks": ["Plane-wave PAW DFT, with one adsorbate in a periodic slab's cell. A learned potential proposed the poses, r²SCAN+rVV10 relaxed the best, and the other functionals took its lowest structure, which they relaxed again on metals and left as it was elsewhere, so another form may be lower in them. Each value is for the lowest structure found in which the adsorbate stays whole, counted from the clean slab and the free adsorbate, and is negative for binding. A member that reacted in every start, or in effect in its lowest structure, is missing. Reactions weren't searched for and no barrier was calculated, so a member with no remark on a lower product may be only metastable too. Members can also differ in their cell, as each one's coverage shows, and unlike surfaces in their slab's thickness and in how fully they're ended."], "members": [{"member": "NbCl5", "note": "0.9 per nm²; Nb partly bonded to the surface's H at 2.42 Å; its class is unchecked against measurements", "r²SCAN+rVV10": -0.38, "rev-vdW-DF2": -0.4, "RPBE-D3": -0.39, "HSE06-D3": -0.63, "ωB97M-V": -0.48}, {"member": "MoCl5", "note": "0.9 per nm²; no bond to the surface; its class is unchecked against measurements; its own record has a doubt", "r²SCAN+rVV10": -0.5, "rev-vdW-DF2": -0.49, "RPBE-D3": -0.56, "HSE06-D3": -0.59}, {"member": "TaCl5", "note": "0.9 per nm²; Ta partly bonded to the surface's H at 2.32 Å; its class is unchecked against measurements", "r²SCAN+rVV10": -0.39, "rev-vdW-DF2": -0.4, "RPBE-D3": -0.42, "HSE06-D3": -0.66, "ωB97M-V": -0.49}, {"member": "WCl5", "note": "0.9 per nm²; W bonded to the surface's H at 2.15 Å; its class is unchecked against measurements", "r²SCAN+rVV10": -0.39, "rev-vdW-DF2": -0.41, "RPBE-D3": -0.47, "HSE06-D3": -0.69, "ωB97M-V": -0.45}], "agreement": {"margin": 0.05, "all methods": {"on_each_member's_sign": {"agree": 4, "disagree": 0}, "on_each_pair's_order": {"agree": 0, "disagree": 2, "too_close_to_tell": 4}}, "rev-vdW-DF2 against r²SCAN+rVV10": {"on_each_member's_sign": {"agree": 4, "disagree": 0}, "on_each_pair's_order": {"agree": 3, "disagree": 0, "too_close_to_tell": 3}, "mean_difference": -0.01, "mean_absolute_difference_as_percent_of_the_mean_size": 3.6, "mean_absolute_difference_in_changes_between_members_as_percent_of_their_mean_size": 27.8}, "RPBE-D3 against r²SCAN+rVV10": {"on_each_member's_sign": {"agree": 4, "disagree": 0}, "on_each_pair's_order": {"agree": 3, "disagree": 0, "too_close_to_tell": 3}, "mean_difference": -0.045, "mean_absolute_difference_as_percent_of_the_mean_size": 10.8, "mean_absolute_difference_in_changes_between_members_as_percent_of_their_mean_size": 66.7}, "HSE06-D3 against r²SCAN+rVV10": {"on_each_member's_sign": {"agree": 4, "disagree": 0}, "on_each_pair's_order": {"agree": 0, "disagree": 2, "too_close_to_tell": 4}, "mean_difference": -0.227, "mean_absolute_difference_as_percent_of_the_mean_size": 54.8, "mean_absolute_difference_in_changes_between_members_as_percent_of_their_mean_size": 180.6}, "ωB97M-V against r²SCAN+rVV10": {"on_each_member's_sign": {"agree": 3, "disagree": 0}, "on_each_pair's_order": {"agree": 0, "disagree": 0, "too_close_to_tell": 3}, "mean_difference": -0.0867, "mean_absolute_difference_as_percent_of_the_mean_size": 22.4, "mean_absolute_difference_in_changes_between_members_as_percent_of_their_mean_size": null}}}]}